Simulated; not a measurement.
{"formula": "La3Y2Ga3O12", "space_group": "Ia-3d", "property": "effective masses", "method": {"name": "r²SCAN without spin–orbit coupling or phonons, as the bare bands' conductivity masses, averaged over each edge's carriers at 300 K", "program": "The DFT code and BoltzTraP2 26.3.1", "known_error": "We have no test on bands as narrow as its holes', whose masses depend strongly on the functional, and whose real carriers often hop as small polarons, while in our tests the electrons' masses of 12 semiconductors were 8% off HSE06's."}, "notes": ["The distance to the next band is the least at one k-point, among the states within 0.1 eV of the edge.", "The remaining notes are on the crystal's structure and ground state.", "The gap in r²SCAN is typically 20 to 30% too narrow, by our tests."], "values": {"electron_mass_mₑ": 0.48, "electron_density_of_states_mass_mₑ": 0.46, "effective_density_of_conduction_states_at_300_K_per_cm3": 8e+18, "conduction_bottom_at": "Γ", "distance_to_the_next_conduction_band_eV": 1.0, "hole_mass_mₑ": 9.2, "hole_density_of_states_mass_mₑ": 14, "effective_density_of_valence_states_at_300_K_per_cm3": 1.3e+21, "valence_top_at": "Γ", "distance_to_the_next_valence_band_eV": 0.0}, "structure": {"cell": {"a": 13.125}, "sites": [["La", "24c", 0.125, 0, 0.25], ["Y", "16a", 0, 0, 0], ["Ga", "24d", 0.375, 0, 0.25], ["O", "96h", 0.0322, 0.057, 0.6583]], "relaxed_in": "r²SCAN", "starting_structure": "a guess, made by putting other elements into another crystal's structure, and relaxing or resizing it with learned potentials"}, "ground_state": {"method": "r²SCAN", "program": "dft", "energy_above_hull_meV_per_atom": 0, "magnetic_order": "none"}, "notes_on_the_results": {"notes": ["Three bands meet at the valence top, to within 5 meV."]}, "run_times": {"this_property": ["r²SCAN single point with band energies, 8 runs (80 atoms, 2×2×2 k-mesh): from 15 s (bands at 8 k-points) to 3.8 min (bands at 160 k-points) on 16 vCPUs, summing to 17 min.", "BoltzTraP2, band interpolation and Boltzmann transport (80 atoms, 33 bands, 76 irreducible k-points): 6 s on 4 vCPUs (AMD EPYC).", "Together these used 4.4 vCPU-hours."]}}